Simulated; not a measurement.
{"material": "P6₃/mmc NiSb(10-10) on P4₂/nmc HfO₂(001)", "family": "metals on semiconductors and insulators", "design": {"substrate": "HfO2 P4_2/nmc", "film": "NiSb", "fit": 1}, "method": "One abrupt interface between two stoichiometric slabs in vacuum, at 0 K, with the film strained to the substrate. Indices are on the axes of each space group's standard setting. Each crystal was relaxed beforehand in r²SCAN+rVV10 in VASP. The learned potential PET-MAD ranked its faces and endings, and with D3 chose the arrangement, and but for magnetic metals and some other magnets set the film's thinning and inner displacements and each slab's far face, which DFT holds as they are. r²SCAN+rVV10 in our DFT code (PAW, 480 eV, dipole correction) relaxed up to 6 Å on each side of the interface, and the same atoms of each slab alone, for up to three pairs of endings. The values are those of the pair with the highest work of separation less the cost of its two cuts, which is the potential's less what the bare slabs gain in DFT. Band edges are those of the unstrained bulk crystals in HSE06, plus any spin–orbit shift from r²SCAN in VASP, lined up by the atoms' potentials in each slab's middle, and followed to the interface along any field there.", "check_against_measurements": {"summary": "The barriers were compared with published measurements on 249 pairs, whatever face was measured and with a pair's two barriers related by its measured gap, and were 0.45 eV off for electrons and 0.53 for holes (root mean square), with the largest misses on wide gaps. Their differences between two substrates under one metal beat predicting none, though for electrons only narrowly without the gaps of over 5 eV, but those between two metals on one substrate didn't: they were 0.44 eV off against 0.38, though 70% of those measured at 0.2 eV or more had the right sign. The works were compared with those of 62 pairs, mostly from liquid drops on ceramics or glass and then raised by 28% (the median by which the solid metals' calculated surface energies exceed their liquids' measured surface tensions), and were 0.76 J/m² too high on average, most of all on nitrides, SiC and diamond, and their differences were worse than predicting none (1.04 against 0.54 J/m²). The dipole is unchecked. Where two metals' barriers were calculated to differ by 0.65 eV or more, the measured difference was typically a third of that, so a ranking of metals is the calculation's, and may not hold in real contacts. The 25 electron barriers that were calculated at 0.6 eV or less, with 1.5 eV or more for holes, were 0.5 eV too low on average. About a fifth of the library was added after this comparison: most of its magnets, ordered alloys and semimetals, every crystal of over 24 atoms, and those with Pr, Nd or a noble gas. Eleven electron barriers with those metals, seven of them Cr's, were then 0.77 eV off, or 0.43 without Cr on BN, which was 2.2 eV too low. Three more were stopped unfinished.", "properties": {"electron barrier": {"bar": "missed, with an error in a change of substrate of 0.63 eV, against a bar of 0.40 and 1.31 for predicting no change", "least_change_taken_as_resolved": "0.65 eV"}, "hole barrier": {"bar": "missed, with an error in a change of substrate of 0.80 eV, against a bar of 0.40 and 1.71 for predicting no change", "least_change_taken_as_resolved": "0.8 eV"}}, "failed": {"a barrier's change between two metals on one substrate": "an error of 0.44 eV, against a bar of 0.40 and 0.38 for predicting no change", "work of separation": "an error in a change of 1.04 J/m², against a bar of 0.45 and 0.54 for predicting no change"}}, "known_limit": "Against measurements of liquid metals on crystals with a gap, this method's works of separation did worse than predicting no change. They are those of ideal, clean faces, and can be many times the measured ones, above all on diamond, SiC and nitrides.", "warnings": ["Nothing tests how far the two crystals would react in time, or whether this interface could be grown. Other faces, endings or oxygen contents can give very different values."], "substrate": {"formula": "HfO2", "space_group": "P4_2/nmc", "lattice_lengths_A": [3.564, 3.564, 5.152], "face": "(001)", "cells_in_the_ending": 1, "outer_planes_before_relaxing": "O, Hf at 1.0 Å, O at 2.1 Å, O at 2.6 Å", "on_the_relaxed_bare_face": "each element's outermost atom lies at a depth of 0.0 Å for O and 0.9 Å for Hf", "hse06_gap_eV": 6.3, "r2scan_rvv10_gap_without_spin_orbit_coupling_eV": 5.16, "spin_orbit_coupling_included": true, "bare_ionisation_energy_eV": 9.08, "bare_electron_affinity_eV": 2.77}, "film": {"formula": "NiSb", "space_group": "P6_3/mmc", "lattice_lengths_A": [3.915, 3.915, 5.102], "face": "(10-10)", "cells_in_the_ending": 1, "outer_planes_before_relaxing": "Sb, Ni₂ at 1.1 Å, Sb at 2.3 Å", "on_the_relaxed_bare_face": "each element's outermost atom lies at a depth of 0.0 Å for Sb and 1.2 Å for Ni", "note": "The lattice lengths are the unstrained crystal's, and the bare levels the strained film's.", "bare_work_function_eV": 4.69}, "fit": "4 cells of NiSb(10-10) on 6 of HfO₂(001), with [0001] along [110], in 76.2 Å² and 190 atoms; the film is strained by −1.2% and −3.4% in the plane and +2.4% along its normal", "values": {"electron_barrier_eV": 2.46, "hole_barrier_eV": 3.85, "work_of_separation_J_per_m2": 0.34, "shortest_distance_across_A": 2.74, "interface_dipole_eV": -0.54}, "standard_errors": {}, "definitions": {"electron_barrier_eV": "The substrate's conduction edge less the Fermi level.", "hole_barrier_eV": "The Fermi level less the substrate's valence edge.", "work_of_separation_J_per_m2": "The energy to part the interface into two relaxed slabs, with the film still strained.", "shortest_distance_across_A": "The shortest distance between an atom of the substrate and one of the film.", "interface_dipole_eV": "How far joining raises the film's levels against the substrate's, from where a common vacuum level puts them."}, "search": ["the learned potential PET-MAD, with D3's dispersion, relaxed 32 placings, and has a work of separation of 0.48 J/m² for this one", "HfO₂ ends, before relaxing and in one cell of its face, in O, Hf at 1.0 Å, O at 2.1 Å, O at 2.6 Å", "NiSb ends, before relaxing and in one cell of its face, in Sb, Ni₂ at 1.1 Å, Sb at 2.3 Å"], "other_endings": [], "bonding": "shortest distance across 2.74 Å (Sb–O, the film's atom first); contacts within 1.17 times their covalent radii and 0.7 Å of both atoms' shortest: Sb–Hf 2.6 per nm² at 3.12–3.35 Å", "structure": {"cell_A": [[3.564, 3.564, 0.0], [-10.693, 10.693, 0.0], [0.0, 0.0, 46.08]], "symbols": "O Hf O O Hf O O Hf O O Hf O O Hf O O Hf O O Hf O O Hf O O Hf O O Hf O O Hf O O Hf O O Hf O O Hf O O Hf O O Hf O O Hf O O Hf O O Hf O O Hf O O Hf O O Hf O O Hf O O Hf O O Hf O O Hf O O Hf O O Hf O O Hf O O Hf O O Hf O O Hf O O Hf O O Hf O O Hf O O Hf O O Hf O O Hf O O Hf O O Hf O O Hf O O Hf O Sb Ni Ni Sb Sb Ni Ni Sb Sb Ni Ni Sb Sb Ni Ni Sb Sb Ni Ni Sb Sb Ni Ni Sb Sb Ni Ni Sb Sb Ni Ni Sb Sb Ni Ni Sb Sb Ni Ni Sb Sb Ni Ni Sb Sb Ni Ni Sb Sb Ni Ni Sb Sb Ni Ni Sb Sb Ni Ni Sb Sb Ni Ni Sb", "substrate_atoms": 126, "positions_from_the_learned_potential_A": [[-5.37, 7.14, 6.87], [-5.37, 8.92, 7.82], [-7.15, 8.92, 8.75], [-5.37, 7.14, 9.48], [-3.59, 10.69, 10.45], [-7.13, 8.91, 11.45], [-5.34, 7.13, 12.05], [-5.35, 8.91, 13.06], [-7.13, 8.91, 14.1], [-5.35, 7.13, 14.6], [-7.13, 7.13, 15.64], [-7.13, 8.91, 16.68], [-5.35, 7.13, 17.18], [-5.35, 8.91, 18.22], [-7.12, 8.98, 19.26], [-5.35, 7.17, 19.84], [-7.12, 7.24, 20.82], [-6.77, 9.02, 21.78], [-5.16, 7.18, 22.57], [-5.3, 9.04, 23.34], [-6.92, 9.03, 24.44], [-5.37, 10.7, 6.87], [-5.37, 12.48, 7.82], [-7.15, 12.48, 8.75], [-5.37, 10.7, 9.48], [-7.15, 10.69, 10.45], [-7.13, 12.48, 11.45], [-5.34, 10.69, 12.05], [-8.91, 8.91, 13.06], [-7.13, 12.47, 14.1], [-5.35, 10.69, 14.6], [-7.13, 10.69, 15.64], [-7.13, 12.47, 16.68], [-5.35, 10.69, 17.18], [-8.91, 8.91, 18.22], [-7.13, 12.47, 19.24], [-5.32, 10.78, 19.84], [-7.14, 10.75, 20.76], [-7.43, 12.48, 21.74], [-5.17, 10.93, 22.58], [-8.85, 8.95, 23.76], [-7.22, 12.48, 24.32], [-1.81, 3.57, 6.87], [-1.8, 5.35, 7.82], [-3.59, 5.36, 8.75], [-1.8, 3.57, 9.48], [-0.02, 7.13, 10.45], [-3.57, 5.35, 11.45], [-1.78, 3.56, 12.05], [-1.78, 5.35, 13.06], [-3.56, 5.35, 14.1], [-1.78, 3.56, 14.6], [-3.56, 3.56, 15.64], [-3.56, 5.35, 16.68], [-1.78, 3.56, 17.18], [-1.78, 5.35, 18.22], [-3.55, 5.41, 19.25], [-1.8, 3.53, 19.87], [-0.02, 7.03, 20.83], [-3.58, 5.29, 21.81], [-1.97, 3.36, 22.67], [-1.92, 5.28, 23.32], [-3.6, 5.31, 24.43], [-1.81, 7.14, 6.87], [-1.8, 8.92, 7.82], [-3.59, 8.92, 8.75], [-1.8, 7.14, 9.48], [-3.59, 7.13, 10.45], [-3.57, 8.91, 11.45], [-1.78, 7.13, 12.05], [-5.35, 5.35, 13.06], [-3.56, 8.91, 14.1], [-1.78, 7.13, 14.6], [-3.56, 7.13, 15.64], [-3.56, 8.91, 16.68], [-1.78, 7.13, 17.18], [-5.35, 5.35, 18.22], [-3.57, 8.93, 19.28], [-1.77, 7.17, 19.83], [-3.56, 7.18, 20.82], [-3.51, 9.03, 21.84], [-1.91, 7.14, 22.52], [-5.28, 5.37, 23.37], [-3.47, 8.98, 24.49], [-8.94, 10.7, 6.87], [1.76, 1.79, 7.82], [-0.02, 1.79, 8.75], [-8.93, 10.7, 9.48], [3.54, 3.56, 10.45], [-0.0, 1.78, 11.45], [-8.91, 10.69, 12.05], [1.78, 1.78, 13.06], [0.0, 1.78, 14.1], [-8.91, 10.69, 14.6], [0.0, 0.0, 15.64], [0.0, 1.78, 16.68], [-8.91, 10.69, 17.18], [1.78, 1.78, 18.22], [0.01, 1.82, 19.25], [-8.94, 10.68, 19.83], [-0.0, 0.01, 20.83], [0.16, 1.79, 21.79], [-8.96, 10.56, 22.61], [1.75, 1.8, 23.34], [0.04, 1.85, 24.42], [1.76, 3.57, 6.87], [1.76, 5.35, 7.82], [-0.02, 5.36, 8.75], [1.76, 3.57, 9.48], [-0.02, 3.56, 10.45], [-0.0, 5.35, 11.45], [1.78, 3.56, 12.05], [-1.78, 1.78, 13.06], [0.0, 5.35, 14.1], [1.78, 3.56, 14.6], [0.0, 3.56, 15.64], [0.0, 5.35, 16.68], [1.78, 3.56, 17.18], [-1.78, 1.78, 18.22], [-0.01, 5.34, 19.27], [1.8, 3.61, 19.82], [0.02, 3.53, 20.78], [-0.34, 5.25, 21.81], [1.73, 3.72, 22.57], [1.76, 5.27, 23.76], [-0.24, 5.46, 24.53], [-6.31, 8.38, 39.21], [-8.52, 8.85, 37.96], [-6.78, 10.59, 37.96], [-7.2, 12.84, 36.95], [-7.65, 9.72, 35.75], [-9.88, 10.17, 34.61], [-8.09, 11.96, 34.61], [-5.87, 11.51, 33.42], [-6.31, 8.39, 32.35], [-8.54, 8.84, 31.16], [-6.77, 10.61, 31.17], [-7.21, 12.84, 30.02], [-7.68, 9.72, 28.83], [-7.19, 7.47, 27.85], [-5.44, 9.31, 27.8], [-5.8, 11.56, 26.62], [-8.99, 11.06, 39.21], [-0.5, 0.83, 37.96], [1.24, 2.57, 37.96], [0.81, 4.82, 36.95], [0.37, 1.7, 35.75], [-1.86, 2.15, 34.61], [-0.07, 3.94, 34.61], [2.15, 3.49, 33.42], [-8.99, 11.06, 32.35], [-0.51, 0.82, 31.16], [1.25, 2.6, 31.17], [0.83, 4.84, 30.02], [0.38, 1.71, 28.83], [-9.93, 10.18, 27.8], [-8.07, 11.97, 27.79], [2.12, 3.49, 26.54], [-0.97, 3.04, 39.21], [-3.18, 3.51, 37.96], [-1.44, 5.25, 37.96], [-1.86, 7.5, 36.95], [-2.3, 4.38, 35.75], [-4.54, 4.82, 34.61], [-2.75, 6.61, 34.61], [-0.52, 6.16, 33.42], [-0.97, 3.04, 32.35], [-3.2, 3.5, 31.16], [-1.42, 5.27, 31.15], [-1.85, 7.5, 29.96], [-2.33, 4.38, 28.85], [-1.86, 2.13, 27.77], [-0.06, 3.94, 27.85], [-0.48, 6.07, 26.64], [-3.64, 5.71, 39.21], [-5.85, 6.18, 37.96], [-4.11, 7.92, 37.96], [-4.53, 10.17, 36.95], [-4.98, 7.05, 35.75], [-7.21, 7.49, 34.61], [-5.42, 9.28, 34.61], [-3.2, 8.83, 33.42], [-3.64, 5.71, 32.35], [-5.86, 6.16, 31.15], [-4.08, 7.93, 31.17], [-4.54, 10.16, 30.04], [-4.94, 7.05, 28.86], [-4.55, 4.82, 27.67], [-2.73, 6.61, 27.69], [-3.27, 8.86, 26.66]], "relaxed_positions_A": [[-5.37, 7.14, 6.87], [-5.37, 8.92, 7.82], [-7.15, 8.92, 8.75], [-5.37, 7.14, 9.48], [-3.59, 10.69, 10.45], [-7.13, 8.91, 11.45], [-5.34, 7.13, 12.05], [-5.35, 8.91, 13.06], [-7.13, 8.91, 14.1], [-5.35, 7.13, 14.6], [-7.13, 7.13, 15.64], [-7.13, 8.91, 16.68], [-5.35, 7.13, 17.18], [-5.35, 8.91, 18.22], [-7.12, 8.98, 19.22], [-5.4, 7.08, 19.82], [-7.09, 7.15, 20.91], [-6.87, 8.98, 21.77], [-5.36, 7.07, 22.51], [-5.35, 8.92, 23.37], [-7.0, 8.93, 24.45], [-5.37, 10.7, 6.87], [-5.37, 12.48, 7.82], [-7.15, 12.48, 8.75], [-5.37, 10.7, 9.48], [-7.15, 10.69, 10.45], [-7.13, 12.48, 11.45], [-5.34, 10.69, 12.05], [-8.91, 8.91, 13.06], [-7.13, 12.47, 14.1], [-5.35, 10.69, 14.6], [-7.13, 10.69, 15.64], [-7.13, 12.47, 16.68], [-5.35, 10.69, 17.18], [-8.91, 8.91, 18.22], [-7.14, 12.32, 19.21], [-5.27, 10.71, 19.83], [-7.11, 10.66, 20.7], [-7.51, 12.31, 21.77], [-5.21, 10.84, 22.64], [-8.95, 8.84, 23.85], [-7.34, 12.3, 24.42], [-1.81, 3.57, 6.87], [-1.8, 5.35, 7.82], [-3.59, 5.36, 8.75], [-1.8, 3.57, 9.48], [-0.02, 7.13, 10.45], [-3.57, 5.35, 11.45], [-1.78, 3.56, 12.05], [-1.78, 5.35, 13.06], [-3.56, 5.35, 14.1], [-1.78, 3.56, 14.6], [-3.56, 3.56, 15.64], [-3.56, 5.35, 16.68], [-1.78, 3.56, 17.18], [-1.78, 5.35, 18.22], [-3.55, 5.44, 19.2], [-1.87, 3.42, 19.87], [-0.05, 6.91, 20.94], [-3.64, 5.23, 21.77], [-2.12, 3.27, 22.68], [-1.95, 5.19, 23.39], [-3.7, 5.25, 24.41], [-1.81, 7.14, 6.87], [-1.8, 8.92, 7.82], [-3.59, 8.92, 8.75], [-1.8, 7.14, 9.48], [-3.59, 7.13, 10.45], [-3.57, 8.91, 11.45], [-1.78, 7.13, 12.05], [-5.35, 5.35, 13.06], [-3.56, 8.91, 14.1], [-1.78, 7.13, 14.6], [-3.56, 7.13, 15.64], [-3.56, 8.91, 16.68], [-1.78, 7.13, 17.18], [-5.35, 5.35, 18.22], [-3.57, 8.77, 19.22], [-1.72, 7.09, 19.82], [-3.56, 7.06, 20.77], [-3.61, 8.89, 21.77], [-1.92, 7.03, 22.5], [-5.4, 5.27, 23.39], [-3.58, 8.87, 24.4], [-8.94, 10.7, 6.87], [1.76, 1.79, 7.82], [-0.02, 1.79, 8.75], [-8.93, 10.7, 9.48], [3.54, 3.56, 10.45], [-0.0, 1.78, 11.45], [-8.91, 10.69, 12.05], [1.78, 1.78, 13.06], [0.0, 1.78, 14.1], [-8.91, 10.69, 14.6], [0.0, 0.0, 15.64], [0.0, 1.78, 16.68], [-8.91, 10.69, 17.18], [1.78, 1.78, 18.22], [0.01, 1.85, 19.2], [-9.0, 10.57, 19.87], [-0.02, -0.12, 20.98], [0.13, 1.73, 21.77], [-9.19, 10.44, 22.72], [1.66, 1.69, 23.39], [-0.05, 1.83, 24.44], [1.76, 3.57, 6.87], [1.76, 5.35, 7.82], [-0.02, 5.36, 8.75], [1.76, 3.57, 9.48], [-0.02, 3.56, 10.45], [-0.0, 5.35, 11.45], [1.78, 3.56, 12.05], [-1.78, 1.78, 13.06], [0.0, 5.35, 14.1], [1.78, 3.56, 14.6], [0.0, 3.56, 15.64], [0.0, 5.35, 16.68], [1.78, 3.56, 17.18], [-1.78, 1.78, 18.22], [-0.01, 5.18, 19.24], [1.86, 3.54, 19.83], [0.02, 3.44, 20.72], [-0.4, 5.11, 21.79], [1.77, 3.62, 22.6], [1.63, 5.2, 23.78], [-0.28, 5.2, 24.47], [-6.19, 9.05, 39.59], [-8.4, 9.52, 38.34], [-6.66, 11.26, 38.34], [-7.08, 13.51, 37.33], [-7.52, 10.39, 36.13], [-9.76, 10.84, 34.99], [-7.97, 12.62, 34.99], [-5.74, 12.18, 33.8], [-6.19, 9.06, 32.73], [-8.42, 9.51, 31.53], [-6.64, 11.29, 31.53], [-7.08, 13.52, 30.37], [-7.56, 10.4, 29.19], [-7.1, 8.16, 28.22], [-5.28, 9.99, 28.16], [-5.71, 12.21, 26.95], [-8.86, 11.73, 39.59], [-0.38, 1.5, 38.34], [1.36, 3.24, 38.34], [0.94, 5.49, 37.33], [0.5, 2.37, 36.13], [-1.74, 2.82, 34.99], [0.05, 4.61, 34.99], [2.28, 4.16, 33.8], [-8.86, 11.73, 32.73], [-0.39, 1.48, 31.54], [1.38, 3.26, 31.53], [0.95, 5.5, 30.38], [0.5, 2.37, 29.18], [-9.82, 10.84, 28.11], [-7.94, 12.63, 28.15], [2.19, 4.08, 26.89], [-0.84, 3.71, 39.59], [-3.05, 4.17, 38.34], [-1.31, 5.92, 38.34], [-1.73, 8.17, 37.33], [-2.18, 5.05, 36.13], [-4.41, 5.49, 34.99], [-2.62, 7.28, 34.99], [-0.4, 6.83, 33.8], [-0.84, 3.71, 32.73], [-3.07, 4.16, 31.54], [-1.29, 5.93, 31.54], [-1.74, 8.16, 30.39], [-2.18, 5.03, 29.19], [-1.75, 2.76, 28.12], [0.05, 4.62, 28.2], [-0.39, 6.82, 26.97], [-3.52, 6.38, 39.59], [-5.72, 6.85, 38.34], [-3.98, 8.59, 38.34], [-4.41, 10.84, 37.33], [-4.85, 7.72, 36.13], [-7.08, 8.16, 34.99], [-5.29, 9.95, 34.99], [-3.07, 9.5, 33.8], [-3.52, 6.38, 32.73], [-5.74, 6.83, 31.55], [-3.96, 8.61, 31.54], [-4.41, 10.83, 30.39], [-4.85, 7.73, 29.21], [-4.42, 5.47, 28.19], [-2.61, 7.31, 28.16], [-3.05, 9.55, 27.0]], "largest_force_eV_per_A": 0.059}, "run_times": ["structure search with the learned potential PET-MAD and D3 (190 atoms): 285 s on 16 vCPUs (Intel Xeon).", "r²SCAN+rVV10 potentials and edges of a bulk crystal in our DFT code (6 atoms): 4 s on 16 vCPUs (AMD EPYC).", "HSE06 band edges of a bulk crystal in our DFT code (6 atoms): 7 s on 16 vCPUs (AMD EPYC).", "r²SCAN+rVV10 relaxation of a slab in our DFT code, 3 runs (64 to 190 atoms): 81 to 3,716 s each on 16 vCPUs (AMD EPYC).", "r²SCAN+rVV10 single point of a slab in our DFT code, 3 runs (64 to 190 atoms): 128 to 674 s each on 16 vCPUs (AMD EPYC, Intel Xeon)."]}